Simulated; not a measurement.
{"series": "Adsorption of the fluoromethanes on a free monolayer of WS₂", "what_changes": "the number of F", "about": "These values are gathered from the members' own records, and the series may have further members that aren't given here. A pair of members is compared in the methods that have both. The methods disagree on it if two put it in opposite orders, each by more than any stated margin, and it's otherwise too close to tell if one is within that margin. Signs are counted likewise. A percentage is null where the mean size is within the margin. Agreement between methods doesn't show that they're right.", "quantities": [{"quantity": "adsorption energy, in eV", "methods_and_checks": ["Plane-wave PAW DFT, with one adsorbate in a periodic slab's cell. A learned potential proposed the poses, r²SCAN+rVV10 relaxed the best, and the other functionals took its lowest structure, which they relaxed again on metals and left as it was elsewhere, so another form may be lower in them. Each value is for the lowest structure found in which the adsorbate stays whole, counted from the clean slab and the free adsorbate, and is negative for binding. A member that reacted in every start, or in effect in its lowest structure, is missing. Reactions weren't searched for and no barrier was calculated, so a member with no remark on a lower product may be only metastable too. Members can also differ in their cell, as each one's coverage shows, and unlike surfaces in their slab's thickness and in how fully they're ended."], "members": [{"member": "CH4", "note": "0.7 per nm²; no bond to the surface; its class is unchecked against measurements", "r²SCAN+rVV10": -0.12, "rev-vdW-DF2": -0.12, "RPBE-D3": -0.15, "HSE06-D3": -0.18, "ωB97M-V": -0.14}, {"member": "CHF3", "note": "0.7 per nm²; no bond to the surface; its class is unchecked against measurements", "r²SCAN+rVV10": -0.19, "rev-vdW-DF2": -0.16, "RPBE-D3": -0.16, "HSE06-D3": -0.21, "ωB97M-V": -0.21}, {"member": "CF4", "note": "0.7 per nm²; no bond to the surface; its class is unchecked against measurements", "r²SCAN+rVV10": -0.19, "rev-vdW-DF2": -0.15, "RPBE-D3": -0.13, "HSE06-D3": -0.18, "ωB97M-V": -0.2}], "agreement": {"margin": 0.05, "all methods": {"on_each_member's_sign": {"agree": 3, "disagree": 0}, "on_each_pair's_order": {"agree": 0, "disagree": 0, "too_close_to_tell": 3}}, "rev-vdW-DF2 against r²SCAN+rVV10": {"on_each_member's_sign": {"agree": 3, "disagree": 0}, "on_each_pair's_order": {"agree": 0, "disagree": 0, "too_close_to_tell": 3}, "mean_difference": 0.0233, "mean_absolute_difference_as_percent_of_the_mean_size": 14.0, "mean_absolute_difference_in_changes_between_members_as_percent_of_their_mean_size": null}, "RPBE-D3 against r²SCAN+rVV10": {"on_each_member's_sign": {"agree": 3, "disagree": 0}, "on_each_pair's_order": {"agree": 0, "disagree": 0, "too_close_to_tell": 3}, "mean_difference": 0.02, "mean_absolute_difference_as_percent_of_the_mean_size": 24.0, "mean_absolute_difference_in_changes_between_members_as_percent_of_their_mean_size": null}, "HSE06-D3 against r²SCAN+rVV10": {"on_each_member's_sign": {"agree": 3, "disagree": 0}, "on_each_pair's_order": {"agree": 0, "disagree": 0, "too_close_to_tell": 3}, "mean_difference": -0.0233, "mean_absolute_difference_as_percent_of_the_mean_size": 18.0, "mean_absolute_difference_in_changes_between_members_as_percent_of_their_mean_size": null}, "ωB97M-V against r²SCAN+rVV10": {"on_each_member's_sign": {"agree": 3, "disagree": 0}, "on_each_pair's_order": {"agree": 2, "disagree": 0, "too_close_to_tell": 1}, "mean_difference": -0.0167, "mean_absolute_difference_as_percent_of_the_mean_size": 10.0, "mean_absolute_difference_in_changes_between_members_as_percent_of_their_mean_size": null}}}]}